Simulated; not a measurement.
{"material": "P4/nmm Bi₂OS₂(001) on I-42d CuInTe₂(001)", "family": "junctions of semiconductors and insulators", "design": {"substrate": "CuInTe2", "film": "Bi2OS2", "fit": 1}, "method": "One abrupt interface between two stoichiometric slabs in vacuum, at 0 K, with the film strained to the substrate. Indices are on the axes of each space group's standard setting. Each crystal was relaxed beforehand in r²SCAN+rVV10 in VASP. The learned potential PET-MAD ranked its faces and endings, and with D3 chose the arrangement, and but for magnetic metals and some other magnets set the film's thinning and inner displacements and each slab's far face, which DFT holds as they are. r²SCAN+rVV10 in our DFT code (PAW, 480 eV, dipole correction) relaxed up to 6 Å on each side of the interface, and the same atoms of each slab alone, for up to three pairs of endings. The values are those of the pair with the highest work of separation less the cost of its two cuts, which is the potential's less what the bare slabs gain in DFT. Band edges are those of the unstrained bulk crystals in HSE06, plus any spin–orbit shift, lined up by the atoms' potentials in each slab's middle, and followed to the interface along any field there. The spin–orbit shifts of Bi₂OS₂ are HSE06's own, on that build. They're how far the whole zone's edges move, against the mean potential, when the coupling is turned on. The spin–orbit shifts of CuInTe₂ are from r²SCAN in VASP.", "check_against_measurements": {"summary": "The valence offsets were compared with published measurements on 103 pairs, whatever face was measured, and the conduction offsets on 40, many of them derived from measured gaps. They were 0.91 and 0.93 eV off (root mean square). Half of the valence offsets were within 0.38 eV, but 19 missed by over 1 eV, and the worst by 3.9 eV. Sorted afterwards, those with a face that is said to be made neutral by a partly filled plane, or with a warning of a field, did no better than predicting no change, and those with a gap of over 6 eV were about 1.2 eV off. The work and the dipole are unchecked. About a fifth of the library was added after this comparison: most of its magnets, ordered alloys and semimetals, every crystal of over 24 atoms, and those with Pr, Nd or a noble gas.", "properties": {"valence offset": {"bar": "missed, with a mean error in a change of 0.92 eV, against a bar of 0.35 and 1.76 for predicting no change", "least_change_taken_as_resolved": "0.95 eV"}, "conduction offset": {"bar": "missed, with a mean error in a change of 0.70 eV, against a bar of 0.35 and 1.42 for predicting no change", "least_change_taken_as_resolved": "0.95 eV"}}}, "known_limit": "Our DFT code often warns that a k-mesh, which is shifted off Γ, lacks the crystal's symmetry. For 107 bulk crystals with that warning, the HSE06 gaps were within 0.1 eV of VASP's. Its effect on the slabs is untested.", "warnings": ["Nothing tests how far the two crystals would react in time, or whether this interface could be grown. Other faces, endings or oxygen contents can give very different values."], "caution": "Some of these results are doubtful; see the notes after them.", "substrate": {"formula": "CuInTe2", "space_group": "I-42d", "lattice_lengths_A": [6.209, 6.209, 12.407], "face": "(001)", "cells_in_the_ending": 1, "outer_planes_before_relaxing": "Te, CuIn at 1.6 Å (the cut goes through a plane of Te₂, and leaves it partly filled, with Te)", "on_the_relaxed_bare_face": "each element's outermost atom lies at a depth of 0.0 Å for Te, 2.0 Å for Cu and 2.1 Å for In", "hse06_gap_eV": 0.83, "r2scan_rvv10_gap_without_spin_orbit_coupling_eV": 0.46, "spin_orbit_coupling_included": true, "bare_ionisation_energy_eV": null, "bare_electron_affinity_eV": null}, "film": {"formula": "Bi2OS2", "space_group": "P4/nmm", "lattice_lengths_A": [3.951, 3.951, 13.92], "face": "(001)", "cells_in_the_ending": 1, "outer_planes_before_relaxing": "S, Bi at 0.4 Å, S at 2.9 Å", "on_the_relaxed_bare_face": "each element's outermost atom lies at a depth of 0.0 Å for S, 0.4 Å for Bi and 5.5 Å for O", "note": "The lattice lengths are the unstrained crystal's, and the bare levels the strained film's.", "hse06_gap_eV": 0.66, "r2scan_rvv10_gap_without_spin_orbit_coupling_eV": 1.16, "spin_orbit_coupling_included": true, "bare_ionisation_energy_eV": 5.41, "bare_electron_affinity_eV": 4.74}, "fit": "5 cells of Bi₂OS₂(001) on 2 of CuInTe₂(001), with [2-10] along [110], in 77.1 Å² and 164 atoms; the film is strained by −0.6% and −0.6% in the plane and +0.7% along its normal", "values": {"valence_offset_eV": null, "conduction_offset_eV": null, "work_of_separation_J_per_m2": null, "shortest_distance_across_A": 3.34, "interface_dipole_eV": null, "alignment": null}, "standard_errors": {}, "definitions": {"valence_offset_eV": "The film's valence edge less the substrate's.", "conduction_offset_eV": "The film's conduction edge less the substrate's.", "work_of_separation_J_per_m2": "The energy to part the interface into two relaxed slabs, with the film still strained.", "shortest_distance_across_A": "The shortest distance between an atom of the substrate and one of the film.", "interface_dipole_eV": "How far joining raises the film's levels against the substrate's, from where a common vacuum level puts them."}, "search": ["CuInTe₂ ends, before relaxing and in one cell of its face, in Te, CuIn at 1.6 Å (the cut goes through a plane of Te₂, and leaves it partly filled, with Te)", "Bi₂OS₂ ends, before relaxing and in one cell of its face, in S, Bi at 0.4 Å, S at 2.9 Å"], "other_endings": [], "bonding": "shortest distance across 3.34 Å (S–Te, the film's atom first); contacts within 1.17 times their covalent radii and 0.7 Å of both atoms' shortest: none", "structure": {"cell_A": [[6.209, 6.209, 0.0], [-6.209, 6.209, 0.0], [0.0, 0.0, 67.2]], "symbols": "Te Cu In Te Te Cu In Te Te Cu In Te Te Cu In Te Te Cu In Te Te Cu In Te Te Cu In Te Te Cu In Te Te Cu In Te Te Cu In Te Te Cu In Te Te Cu In Te Te Cu In Te Te Cu In Te Te Cu In Te Te Cu In Te S Bi S Bi O O Bi S Bi S S Bi S Bi O O Bi S Bi S S Bi S Bi O O Bi S Bi S S Bi S Bi O O Bi S Bi S S Bi S Bi O O Bi S Bi S S Bi S Bi O O Bi S Bi S S Bi S Bi O O Bi S Bi S S Bi S Bi O O Bi S Bi S S Bi S Bi O O Bi S Bi S S Bi S Bi O O Bi S Bi S", "substrate_atoms": 64, "positions_from_the_learned_potential_A": [[1.67, 4.45, 6.79], [0.49, 9.88, 8.82], [2.63, 5.71, 8.91], [-1.47, 10.65, 10.28], [1.56, 1.75, 10.23], [-3.09, 9.3, 11.8], [0.0, 0.04, 11.85], [-1.76, 7.76, 13.37], [1.76, 4.66, 13.37], [3.1, 6.21, 14.93], [-0.0, 9.31, 14.93], [-4.66, 7.55, 16.48], [4.66, 4.87, 16.48], [6.21, 6.21, 18.03], [3.1, 3.1, 18.03], [1.34, 4.66, 19.58], [-1.34, 7.76, 19.58], [-0.0, 9.31, 21.13], [3.1, 6.21, 21.13], [-1.55, 10.65, 22.68], [1.55, 1.76, 22.68], [3.1, 3.1, 24.23], [6.21, 6.21, 24.23], [-1.76, 7.76, 25.78], [1.76, 4.66, 25.78], [3.11, 6.19, 27.34], [-0.0, 9.36, 27.3], [-4.75, 7.52, 28.92], [4.64, 4.85, 28.92], [-0.52, 0.53, 30.37], [-2.61, 8.78, 30.21], [-1.29, 7.85, 32.31], [1.67, 10.66, 6.79], [0.49, 3.67, 8.82], [-3.58, 5.71, 8.91], [-1.47, 4.44, 10.28], [1.56, 7.95, 10.23], [-3.09, 3.09, 11.8], [0.0, 6.25, 11.85], [4.44, 7.76, 13.37], [-4.44, 4.66, 13.37], [-3.1, 6.21, 14.93], [-0.0, 3.1, 14.93], [1.55, 7.55, 16.48], [-1.55, 4.87, 16.48], [-0.0, 6.21, 18.03], [3.1, 9.31, 18.03], [1.34, 10.87, 19.58], [-1.34, 1.55, 19.58], [-0.0, 3.1, 21.13], [-3.1, 6.21, 21.13], [-1.55, 4.44, 22.68], [1.55, 7.97, 22.68], [3.1, 9.31, 24.23], [-0.0, 6.21, 24.23], [4.44, 7.76, 25.78], [-4.44, 4.66, 25.78], [-3.13, 6.21, 27.36], [-0.0, 3.15, 27.31], [1.46, 7.5, 28.83], [-1.62, 4.81, 28.93], [-0.52, 6.69, 30.27], [3.55, 8.73, 30.23], [4.58, 7.61, 32.42], [-0.82, 6.91, 60.41], [-3.32, 5.68, 60.03], [-3.31, 5.68, 57.54], [-0.82, 6.91, 56.2], [-2.69, 7.53, 54.93], [-1.45, 5.05, 54.94], [-3.31, 5.67, 53.67], [-0.82, 6.91, 52.3], [-0.82, 6.91, 49.79], [-3.31, 5.67, 49.4], [-0.83, 6.91, 46.45], [-3.31, 5.67, 46.06], [-3.31, 5.67, 43.55], [-0.82, 6.91, 42.18], [-2.69, 7.53, 40.92], [-1.45, 5.05, 40.92], [-3.31, 5.67, 39.66], [-0.82, 6.91, 38.34], [-0.85, 6.9, 35.84], [-3.31, 5.65, 35.47], [2.9, 5.67, 60.41], [0.41, 4.44, 60.03], [0.42, 4.43, 57.54], [2.9, 5.67, 56.2], [1.04, 6.29, 54.93], [2.28, 3.81, 54.94], [0.42, 4.43, 53.67], [2.9, 5.67, 52.3], [2.9, 5.67, 49.79], [0.42, 4.43, 49.4], [2.9, 5.67, 46.45], [0.42, 4.43, 46.06], [0.42, 4.43, 43.55], [2.9, 5.67, 42.18], [1.04, 6.29, 40.92], [2.28, 3.81, 40.92], [0.42, 4.43, 39.66], [2.88, 5.68, 38.32], [2.88, 5.67, 35.83], [0.41, 4.42, 35.44], [-2.07, 3.19, 60.41], [1.65, 8.16, 60.03], [1.66, 8.16, 57.54], [-2.07, 3.19, 56.2], [2.28, 10.02, 54.93], [3.52, 7.53, 54.94], [1.66, 8.16, 53.67], [-2.07, 3.19, 52.3], [-2.07, 3.19, 49.79], [1.66, 8.15, 49.4], [-2.07, 3.19, 46.45], [1.66, 8.15, 46.06], [1.66, 8.16, 43.55], [-2.07, 3.19, 42.18], [2.28, 10.02, 40.92], [3.52, 7.53, 40.92], [1.66, 8.16, 39.66], [-2.07, 3.2, 38.32], [-2.08, 3.19, 35.81], [1.64, 8.14, 35.47], [1.66, 1.95, 60.41], [5.38, 6.92, 60.03], [5.38, 6.92, 57.54], [1.66, 1.94, 56.2], [-0.2, 2.57, 54.93], [-5.17, 6.29, 54.94], [5.38, 6.91, 53.67], [1.66, 1.94, 52.3], [1.66, 1.94, 49.79], [5.38, 6.91, 49.4], [1.66, 1.94, 46.45], [5.38, 6.91, 46.06], [5.38, 6.91, 43.55], [1.66, 1.94, 42.18], [-0.2, 2.57, 40.92], [-5.17, 6.29, 40.92], [5.38, 6.91, 39.66], [1.66, 1.95, 38.32], [1.65, 1.95, 35.83], [5.39, 6.89, 35.64], [0.42, 10.64, 60.41], [-2.07, 9.4, 60.03], [-2.07, 9.4, 57.54], [0.42, 10.64, 56.2], [4.76, 5.05, 54.93], [-0.2, 8.77, 54.94], [-2.07, 9.4, 53.67], [0.42, 10.64, 52.3], [0.42, 10.64, 49.79], [-2.07, 9.39, 49.4], [0.42, 10.64, 46.45], [-2.07, 9.4, 46.06], [-2.07, 9.4, 43.55], [0.42, 10.64, 42.18], [4.76, 5.05, 40.92], [-0.2, 8.77, 40.92], [-2.07, 9.4, 39.66], [0.43, 10.63, 38.34], [0.41, 10.62, 35.84], [-2.07, 9.4, 35.64]], "relaxed_positions_A": [[1.67, 4.45, 6.79], [0.49, 9.88, 8.82], [2.63, 5.71, 8.91], [-1.47, 10.65, 10.28], [1.56, 1.75, 10.23], [-3.09, 9.3, 11.8], [0.0, 0.04, 11.85], [-1.76, 7.76, 13.37], [1.76, 4.66, 13.37], [3.1, 6.21, 14.93], [0.0, 9.31, 14.93], [-4.66, 7.55, 16.48], [4.66, 4.87, 16.48], [6.21, 6.21, 18.03], [3.1, 3.1, 18.03], [1.34, 4.66, 19.58], [-1.34, 7.76, 19.58], [0.0, 9.31, 21.13], [3.1, 6.21, 21.13], [-1.55, 10.65, 22.68], [1.55, 1.76, 22.68], [3.1, 3.1, 24.23], [6.21, 6.21, 24.23], [-1.76, 7.76, 25.78], [1.76, 4.66, 25.78], [3.09, 6.2, 27.33], [-0.01, 9.36, 27.32], [-4.74, 7.53, 28.92], [4.63, 4.87, 28.91], [-0.51, 0.52, 30.35], [-2.63, 8.82, 30.27], [-1.26, 7.86, 32.31], [1.67, 10.66, 6.79], [0.49, 3.67, 8.82], [-3.58, 5.71, 8.91], [-1.47, 4.44, 10.28], [1.56, 7.95, 10.23], [-3.09, 3.09, 11.8], [0.0, 6.25, 11.85], [4.44, 7.76, 13.37], [-4.44, 4.66, 13.37], [-3.1, 6.21, 14.93], [0.0, 3.1, 14.93], [1.55, 7.55, 16.48], [-1.55, 4.87, 16.48], [0.0, 6.21, 18.03], [3.1, 9.31, 18.03], [1.34, 10.87, 19.58], [-1.34, 1.55, 19.58], [0.0, 3.1, 21.13], [-3.1, 6.21, 21.13], [-1.55, 4.44, 22.68], [1.55, 7.97, 22.68], [3.1, 9.31, 24.23], [0.0, 6.21, 24.23], [4.44, 7.76, 25.78], [-4.44, 4.66, 25.78], [-3.15, 6.21, 27.35], [-0.01, 3.15, 27.33], [1.47, 7.51, 28.84], [-1.63, 4.84, 28.93], [-0.51, 6.69, 30.26], [3.55, 8.76, 30.28], [4.62, 7.58, 32.42], [-0.84, 6.91, 60.43], [-3.33, 5.67, 60.05], [-3.32, 5.67, 57.56], [-0.84, 6.9, 56.22], [-2.7, 7.53, 54.95], [-1.46, 5.04, 54.96], [-3.32, 5.66, 53.69], [-0.83, 6.9, 52.32], [-0.84, 6.9, 49.81], [-3.32, 5.66, 49.42], [-0.84, 6.9, 46.47], [-3.32, 5.66, 46.08], [-3.32, 5.67, 43.57], [-0.84, 6.9, 42.2], [-2.7, 7.53, 40.94], [-1.46, 5.04, 40.94], [-3.32, 5.66, 39.68], [-0.83, 6.9, 38.33], [-0.84, 6.89, 35.84], [-3.32, 5.65, 35.45], [2.89, 5.67, 60.43], [0.4, 4.43, 60.05], [0.41, 4.43, 57.56], [2.89, 5.66, 56.22], [1.03, 6.28, 54.95], [2.27, 3.8, 54.96], [0.4, 4.42, 53.69], [2.89, 5.66, 52.32], [2.89, 5.66, 49.81], [0.4, 4.42, 49.42], [2.89, 5.66, 46.47], [0.41, 4.42, 46.08], [0.41, 4.42, 43.57], [2.89, 5.66, 42.2], [1.03, 6.28, 40.94], [2.27, 3.8, 40.94], [0.4, 4.42, 39.68], [2.87, 5.67, 38.33], [2.88, 5.66, 35.84], [0.41, 4.42, 35.42], [-2.08, 3.18, 60.43], [1.64, 8.15, 60.05], [1.65, 8.15, 57.56], [-2.08, 3.18, 56.22], [2.27, 10.01, 54.95], [3.51, 7.53, 54.96], [1.65, 8.15, 53.69], [-2.08, 3.18, 52.32], [-2.08, 3.18, 49.81], [1.65, 8.14, 49.42], [-2.08, 3.18, 46.47], [1.65, 8.15, 46.08], [1.65, 8.15, 43.57], [-2.08, 3.18, 42.2], [2.27, 10.01, 40.94], [3.51, 7.53, 40.94], [1.65, 8.15, 39.68], [-2.08, 3.19, 38.31], [-2.08, 3.19, 35.83], [1.64, 8.14, 35.44], [1.65, 1.94, 60.43], [5.36, 6.91, 60.05], [5.37, 6.91, 57.56], [1.65, 1.94, 56.22], [-0.22, 2.56, 54.95], [-5.18, 6.28, 54.96], [5.37, 6.91, 53.69], [1.65, 1.94, 52.32], [1.65, 1.94, 49.81], [5.37, 6.9, 49.42], [1.65, 1.94, 46.47], [5.37, 6.91, 46.08], [5.37, 6.91, 43.57], [1.65, 1.94, 42.2], [-0.22, 2.56, 40.94], [-5.18, 6.28, 40.94], [5.37, 6.91, 39.68], [1.65, 1.94, 38.32], [1.66, 1.94, 35.84], [5.39, 6.88, 35.6], [0.41, 10.63, 60.43], [-2.09, 9.4, 60.05], [-2.08, 9.39, 57.56], [0.41, 10.63, 56.22], [4.75, 5.04, 54.95], [-0.22, 8.77, 54.96], [-2.08, 9.39, 53.69], [0.41, 10.63, 52.32], [0.41, 10.63, 49.81], [-2.08, 9.39, 49.42], [0.4, 10.63, 46.47], [-2.08, 9.39, 46.08], [-2.08, 9.39, 43.57], [0.41, 10.63, 42.2], [4.75, 5.04, 40.94], [-0.22, 8.77, 40.94], [-2.08, 9.39, 39.68], [0.42, 10.62, 38.33], [0.42, 10.61, 35.85], [-2.08, 9.4, 35.56]], "largest_force_eV_per_A": 0.049}, "notes_on_the_results": {"warnings": ["CuInTe₂'s bare levels, and so the dipole, are those of its partly filled plane, and may be far from a real surface's. So may the line-up, where the crystals hardly bond.", "The comparison with measurements had no search of the whole zone, and took every spin–orbit shift from r²SCAN, so it doesn't test how the edges of Bi₂OS₂ are found here."], "why_null": "Values of bare_ionisation_energy_eV, bare_electron_affinity_eV, valence_offset_eV, conduction_offset_eV, work_of_separation_J_per_m2, interface_dipole_eV and alignment that aren't known to be sound are left out."}, "run_times": ["structure search with the learned potential PET-MAD and D3 (164 atoms): 311 s on 16 vCPUs (AMD EPYC).", "r²SCAN+rVV10 potentials and edges of a bulk crystal in our DFT code, 2 runs (8 to 10 atoms): 5 to 7 s each on 16 vCPUs (AMD EPYC).", "HSE06 band edges of a bulk crystal in our DFT code, 2 runs (8 to 10 atoms): 9 to 14 s each on 16 vCPUs (AMD EPYC).", "r²SCAN+rVV10 relaxation of a slab in our DFT code, 3 runs (64 to 164 atoms): 66 to 328 s each on 16 vCPUs (AMD EPYC, Intel Xeon).", "r²SCAN+rVV10 single point of a slab in our DFT code (164 atoms): 345 s on 60 vCPUs (AMD EPYC).", "r²SCAN+rVV10 single point of a slab in our DFT code, 2 runs (64 to 100 atoms): 89 to 131 s each on 16 vCPUs (AMD EPYC).", "HSE06 band edges of CuInTe₂, at listed points and over the zone, in our DFT code (8 atoms): 18 s on 16 vCPUs (AMD EPYC).", "HSE06 band edges of Bi₂OS₂, at listed points and over the zone, in our DFT code (10 atoms): 23 s on 16 vCPUs (Intel Xeon).", "HSE06 band edges of Bi₂OS₂ over the zone, without and with spin–orbit coupling, each started from r²SCAN, in our DFT code (10 atoms): 63 s on 16 vCPUs (Intel Xeon)."]}